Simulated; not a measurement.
{"material": "I4/mmm TiAl₃(101) on P-3m1 MgI₂(0001)", "family": "metals on semiconductors and insulators", "design": {"substrate": "MgI2", "film": "TiAl3", "fit": 1}, "method": "One abrupt interface between two stoichiometric slabs in vacuum, at 0 K, with the film strained to the substrate. Indices are on the axes of each space group's standard setting. Each crystal was relaxed beforehand in r²SCAN+rVV10 in VASP. The learned potential PET-MAD ranked its faces and endings, and with D3 chose the arrangement, and but for magnetic metals and some other magnets set the film's thinning and inner displacements and each slab's far face, which DFT holds as they are. r²SCAN+rVV10 in our DFT code (PAW, 480 eV, dipole correction) relaxed up to 6 Å on each side of the interface, and the same atoms of each slab alone, for up to three pairs of endings. The values are those of the pair with the highest work of separation less the cost of its two cuts, which is the potential's less what the bare slabs gain in DFT. Band edges are those of the unstrained bulk crystals in HSE06, plus any spin–orbit shift from r²SCAN in VASP, lined up by the atoms' potentials in each slab's middle, and followed to the interface along any field there.", "check_against_measurements": {"summary": "The barriers were compared with published measurements on 249 pairs, whatever face was measured and with a pair's two barriers related by its measured gap, and were 0.45 eV off for electrons and 0.53 for holes (root mean square), with the largest misses on wide gaps. Their differences between two substrates under one metal beat predicting none, though for electrons only narrowly without the gaps of over 5 eV, but those between two metals on one substrate didn't: they were 0.44 eV off against 0.38, though 70% of those measured at 0.2 eV or more had the right sign. The works were compared with those of 62 pairs, mostly from liquid drops on ceramics or glass and then raised by 28% (the median by which the solid metals' calculated surface energies exceed their liquids' measured surface tensions), and were 0.76 J/m² too high on average, most of all on nitrides, SiC and diamond, and their differences were worse than predicting none (1.04 against 0.54 J/m²). The dipole is unchecked. Where two metals' barriers were calculated to differ by 0.65 eV or more, the measured difference was typically a third of that, so a ranking of metals is the calculation's, and may not hold in real contacts. The 25 electron barriers that were calculated at 0.6 eV or less, with 1.5 eV or more for holes, were 0.5 eV too low on average. About a fifth of the library was added after this comparison: most of its magnets, ordered alloys and semimetals, every crystal of over 24 atoms, and those with Pr, Nd or a noble gas. Eleven electron barriers with those metals, seven of them Cr's, were then 0.77 eV off, or 0.43 without Cr on BN, which was 2.2 eV too low. Three more were stopped unfinished.", "properties": {"electron barrier": {"bar": "missed, with an error in a change of substrate of 0.63 eV, against a bar of 0.40 and 1.31 for predicting no change", "least_change_taken_as_resolved": "0.65 eV"}, "hole barrier": {"bar": "missed, with an error in a change of substrate of 0.80 eV, against a bar of 0.40 and 1.71 for predicting no change", "least_change_taken_as_resolved": "0.8 eV"}}, "failed": {"a barrier's change between two metals on one substrate": "an error of 0.44 eV, against a bar of 0.40 and 0.38 for predicting no change", "work of separation": "an error in a change of 1.04 J/m², against a bar of 0.45 and 0.54 for predicting no change"}}, "known_limit": "Against measurements of liquid metals on crystals with a gap, this method's works of separation did worse than predicting no change. They are those of ideal, clean faces, and can be many times the measured ones, above all on diamond, SiC and nitrides.", "warnings": ["Nothing tests how far the two crystals would react in time, or whether this interface could be grown. Other faces, endings or oxygen contents can give very different values."], "substrate": {"formula": "MgI2", "space_group": "P-3m1", "lattice_lengths_A": [4.155, 4.155, 6.869], "face": "(0001)", "cells_in_the_ending": 1, "outer_planes_before_relaxing": "I, Mg at 1.7 Å", "on_the_relaxed_bare_face": "each element's outermost atom lies at a depth of 0.0 Å for I and 1.7 Å for Mg", "hse06_gap_eV": 4.14, "r2scan_rvv10_gap_without_spin_orbit_coupling_eV": 4.08, "spin_orbit_coupling_included": true, "bare_ionisation_energy_eV": 6.64, "bare_electron_affinity_eV": 2.5}, "film": {"formula": "TiAl3", "space_group": "I4/mmm", "lattice_lengths_A": [3.816, 3.816, 8.548], "face": "(101)", "cells_in_the_ending": 1, "outer_planes_before_relaxing": "Al, Ti at 0.9 Å, Al at 1.7 Å, Al at 2.6 Å", "on_the_relaxed_bare_face": "each element's outermost atom lies at a depth of 0.0 Å for Al and 0.8 Å for Ti", "note": "The lattice lengths are the unstrained crystal's, and the bare levels the strained film's.", "bare_work_function_eV": 4.47}, "fit": "5 cells of TiAl₃(101) on 6 of MgI₂(0001), with [1-3-1] along [1-100], in 89.7 Å² and 134 atoms; the film is strained by +3.2% and −2.7% in the plane and +0.1% along its normal", "values": {"electron_barrier_eV": 1.15, "hole_barrier_eV": 2.98, "work_of_separation_J_per_m2": 0.23, "shortest_distance_across_A": 3.45, "interface_dipole_eV": 0.81}, "standard_errors": {"electron_barrier_eV": 0.07, "hole_barrier_eV": 0.07, "interface_dipole_eV": 0.13, "shortest_distance_across_A": 0.04}, "definitions": {"electron_barrier_eV": "The substrate's conduction edge less the Fermi level.", "hole_barrier_eV": "The Fermi level less the substrate's valence edge.", "work_of_separation_J_per_m2": "The energy to part the interface into two relaxed slabs, with the film still strained.", "shortest_distance_across_A": "The shortest distance between an atom of the substrate and one of the film.", "interface_dipole_eV": "How far joining raises the film's levels against the substrate's, from where a common vacuum level puts them.", "standard_errors": "Rough allowances for tied endings, a field in a slab, charge in r²SCAN's bands or a semimetal's gap on the k-mesh. They aren't statistical, and leave out the method's own error."}, "search": ["the learned potential PET-MAD, with D3's dispersion, relaxed 32 placings of 2 pairs of endings, and has a work of separation of 0.33 J/m² for this one", "MgI₂ ends, before relaxing and in one cell of its face, in I, Mg at 1.7 Å", "TiAl₃ ends, before relaxing and in one cell of its face, in Al, Ti at 0.9 Å, Al at 1.7 Å, Al at 2.6 Å"], "other_endings": ["in the same DFT with TiAl₃ ending in Al, Al at 0.9 Å, Ti at 1.7 Å, Al at 2.6 Å, which ranks 0.01 J/m² behind: electron barrier 1.02 eV, hole barrier 3.12 eV, dipole +0.54 eV and work of separation 0.23 J/m², with a bare work function of 4.06 eV for TiAl₃ and Al–I nearest across (its joined cell's furthest atom, of Al, moved 0.38 Å)", "another pair of endings ties with the first, in this ranking or in the potential's alone, so its values could have come first"], "bonding": "shortest distance across 3.45 Å (Al–I, the film's atom first); contacts within 1.17 times their covalent radii and 0.7 Å of both atoms' shortest: none", "structure": {"cell_A": [[0.0, 7.197, 0.0], [-12.466, 0.0, 0.0], [0.0, 0.0, 46.08]], "symbols": "I Mg I I Mg I I Mg I I Mg I I Mg I I Mg I I Mg I I Mg I I Mg I I Mg I I Mg I I Mg I I Mg I I Mg I I Mg I I Mg I I Mg I I Mg I Al Al Ti Al Al Al Ti Al Al Al Ti Al Al Al Ti Al Al Al Ti Al Al Al Ti Al Al Al Ti Al Al Al Ti Al Al Al Ti Al Al Al Ti Al Al Al Ti Al Al Al Ti Al Al Al Ti Al Al Al Ti Al Al Al Ti Al Al Al Ti Al Al Al Ti Al Al Al Ti Al Al Al Ti Al Al Al Ti Al", "substrate_atoms": 54, "positions_from_the_learned_potential_A": [[-6.24, 1.2, 6.65], [-8.32, 7.19, 8.3], [-8.32, 2.39, 9.96], [-6.23, 1.2, 13.48], [-8.31, 0.0, 15.15], [-8.31, 2.4, 16.82], [-6.3, 1.25, 20.27], [-8.32, 0.06, 21.99], [-8.28, 2.48, 23.68], [-8.31, 4.79, 6.65], [-10.39, 3.59, 8.3], [-10.39, 5.99, 9.96], [-8.31, 4.8, 13.48], [-10.39, 3.6, 15.15], [-10.39, 6.0, 16.82], [-8.36, 4.86, 20.36], [-10.41, 3.64, 22.02], [-10.41, 6.03, 23.71], [-2.08, 1.2, 6.65], [-4.16, 7.19, 8.3], [-4.16, 2.39, 9.96], [-2.08, 1.2, 13.48], [-4.16, 0.0, 15.15], [-4.16, 2.4, 16.82], [-2.06, 1.23, 20.24], [-4.18, 0.05, 21.81], [-4.18, 2.45, 23.5], [-4.16, 4.79, 6.65], [-6.24, 3.59, 8.3], [-6.24, 5.99, 9.96], [-4.16, 4.8, 13.48], [-6.23, 3.6, 15.15], [-6.23, 6.0, 16.82], [-4.19, 4.84, 20.22], [-6.25, 3.66, 21.88], [-6.2, 6.09, 23.59], [-10.39, 1.2, 6.65], [-0.0, 7.19, 8.3], [-0.0, 2.39, 9.96], [-10.39, 1.2, 13.48], [0.0, 0.0, 15.15], [-0.0, 2.4, 16.82], [-10.4, 1.24, 20.38], [-0.03, 0.03, 21.95], [-0.07, 2.41, 23.64], [-0.0, 4.79, 6.65], [-2.08, 3.59, 8.3], [-2.08, 5.99, 9.96], [-0.0, 4.8, 13.48], [-2.08, 3.6, 15.15], [-2.08, 6.0, 16.82], [-12.44, 4.83, 20.32], [-2.11, 3.63, 21.84], [-2.14, 6.01, 23.54], [-8.97, 1.79, 39.43], [-11.53, 2.16, 38.69], [-11.81, 6.8, 37.85], [-9.64, 1.28, 36.93], [-12.44, 1.52, 36.08], [-10.24, 3.2, 35.22], [-10.57, 0.57, 34.36], [-8.39, 2.25, 33.49], [-11.19, 2.49, 32.61], [-11.5, 7.04, 31.76], [-9.33, 1.53, 30.89], [-12.16, 1.79, 30.01], [-9.94, 3.48, 29.19], [-10.32, 0.8, 28.25], [-10.64, 5.38, 27.39], [-10.89, 2.8, 26.71], [-11.46, 4.67, 39.43], [-1.56, 5.04, 38.69], [-1.83, 2.49, 37.85], [-12.13, 4.16, 36.93], [-2.46, 4.4, 36.08], [-0.27, 6.08, 35.22], [-0.59, 3.45, 34.36], [-10.89, 5.13, 33.49], [-1.22, 5.37, 32.61], [-1.52, 2.73, 31.77], [-11.82, 4.41, 30.89], [-2.19, 4.66, 30.03], [-12.44, 6.35, 29.19], [-0.35, 3.67, 28.26], [-0.68, 1.06, 27.44], [-0.92, 5.66, 26.68], [-3.98, 3.23, 39.43], [-6.55, 3.6, 38.69], [-6.82, 1.05, 37.85], [-4.65, 2.72, 36.93], [-7.45, 2.96, 36.08], [-5.26, 4.64, 35.22], [-5.58, 2.01, 34.36], [-3.41, 3.69, 33.49], [-6.2, 3.93, 32.61], [-6.51, 1.29, 31.76], [-4.35, 2.97, 30.9], [-7.17, 3.22, 30.01], [-4.98, 4.9, 29.2], [-5.31, 2.19, 28.26], [-5.65, 6.78, 27.42], [-5.88, 4.17, 26.71], [-1.49, 0.35, 39.43], [-4.06, 0.72, 38.69], [-4.33, 5.36, 37.85], [-2.16, 7.04, 36.93], [-4.96, 0.08, 36.08], [-2.76, 1.76, 35.22], [-3.09, 6.33, 34.36], [-0.91, 0.81, 33.49], [-3.71, 1.05, 32.61], [-4.02, 5.6, 31.77], [-1.85, 0.09, 30.9], [-4.68, 0.33, 30.02], [-2.48, 2.01, 29.2], [-2.83, 6.53, 28.27], [-3.16, 3.91, 27.46], [-3.39, 1.31, 26.68], [-6.47, 6.11, 39.43], [-9.04, 6.48, 38.69], [-9.31, 3.93, 37.85], [-7.14, 5.6, 36.93], [-9.94, 5.84, 36.08], [-7.75, 0.32, 35.22], [-8.07, 4.89, 34.36], [-5.9, 6.57, 33.49], [-8.7, 6.81, 32.61], [-9.01, 4.17, 31.76], [-6.84, 5.85, 30.89], [-9.66, 6.11, 30.0], [-7.45, 0.59, 29.19], [-7.81, 5.09, 28.24], [-8.15, 2.48, 27.38], [-8.38, 7.09, 26.72]], "relaxed_positions_A": [[-6.24, 1.2, 6.65], [-8.32, 7.19, 8.3], [-8.32, 2.39, 9.96], [-6.23, 1.2, 13.48], [-8.31, 0.0, 15.15], [-8.31, 2.4, 16.82], [-6.32, 1.26, 20.21], [-8.33, 0.07, 21.99], [-8.27, 2.5, 23.67], [-8.31, 4.79, 6.65], [-10.39, 3.59, 8.3], [-10.39, 5.99, 9.96], [-8.31, 4.8, 13.48], [-10.39, 3.6, 15.15], [-10.39, 6.0, 16.82], [-8.39, 4.86, 20.31], [-10.41, 3.65, 22.06], [-10.41, 6.05, 23.73], [-2.08, 1.2, 6.65], [-4.16, 7.19, 8.3], [-4.16, 2.39, 9.96], [-2.08, 1.2, 13.48], [-4.16, 0.0, 15.15], [-4.16, 2.4, 16.82], [-2.06, 1.23, 20.22], [-4.21, 0.06, 21.79], [-4.22, 2.45, 23.47], [-4.16, 4.79, 6.65], [-6.24, 3.59, 8.3], [-6.24, 5.99, 9.96], [-4.16, 4.8, 13.48], [-6.23, 3.6, 15.15], [-6.23, 6.0, 16.82], [-4.19, 4.84, 20.17], [-6.27, 3.67, 21.86], [-6.22, 6.09, 23.54], [-10.39, 1.2, 6.65], [-0.0, 7.19, 8.3], [-0.0, 2.39, 9.96], [-10.39, 1.2, 13.48], [0.0, 0.0, 15.15], [0.0, 2.4, 16.82], [-10.42, 1.25, 20.37], [-0.04, 0.03, 22.0], [-0.09, 2.42, 23.66], [-0.0, 4.79, 6.65], [-2.08, 3.59, 8.3], [-2.08, 5.99, 9.96], [0.0, 4.8, 13.48], [-2.08, 3.6, 15.15], [-2.08, 6.0, 16.82], [-12.45, 4.84, 20.32], [-2.13, 3.63, 21.86], [-2.19, 6.01, 23.53], [-8.97, 1.77, 39.53], [-11.54, 2.14, 38.8], [-11.81, 6.78, 37.95], [-9.64, 1.26, 37.03], [-12.44, 1.5, 36.19], [-10.25, 3.18, 35.32], [-10.57, 0.55, 34.46], [-8.4, 2.23, 33.59], [-11.19, 2.47, 32.72], [-11.5, 7.03, 31.84], [-9.33, 1.52, 30.97], [-12.15, 1.77, 30.08], [-9.94, 3.47, 29.21], [-10.28, 0.8, 28.3], [-10.63, 5.39, 27.41], [-10.86, 2.79, 26.71], [-11.46, 4.65, 39.53], [-1.57, 5.02, 38.8], [-1.84, 2.46, 37.95], [-12.13, 4.14, 37.03], [-2.47, 4.38, 36.19], [-0.27, 6.06, 35.32], [-0.6, 3.43, 34.46], [-10.89, 5.11, 33.59], [-1.22, 5.35, 32.72], [-1.53, 2.71, 31.85], [-11.82, 4.4, 30.97], [-2.18, 4.64, 30.09], [-12.44, 6.34, 29.22], [-0.31, 3.68, 28.32], [-0.66, 1.06, 27.46], [-0.88, 5.66, 26.7], [-3.98, 3.21, 39.53], [-6.55, 3.58, 38.8], [-6.82, 1.02, 37.95], [-4.65, 2.7, 37.03], [-7.45, 2.94, 36.19], [-5.26, 4.62, 35.32], [-5.58, 1.99, 34.46], [-3.41, 3.67, 33.59], [-6.21, 3.91, 32.72], [-6.52, 1.27, 31.84], [-4.35, 2.96, 30.97], [-7.16, 3.2, 30.07], [-4.97, 4.89, 29.23], [-5.28, 2.2, 28.31], [-5.63, 6.78, 27.44], [-5.85, 4.17, 26.71], [-1.49, 0.33, 39.53], [-4.06, 0.7, 38.8], [-4.33, 5.34, 37.95], [-2.16, 7.01, 37.03], [-4.96, 0.06, 36.19], [-2.77, 1.74, 35.32], [-3.09, 6.31, 34.46], [-0.92, 0.79, 33.59], [-3.71, 1.03, 32.72], [-4.03, 5.59, 31.85], [-1.85, 0.08, 30.97], [-4.67, 0.32, 30.08], [-2.48, 2.01, 29.24], [-2.8, 6.53, 28.33], [-3.14, 3.91, 27.48], [-3.36, 1.3, 26.7], [-6.48, 6.09, 39.53], [-9.05, 6.46, 38.8], [-9.32, 3.9, 37.95], [-7.15, 5.58, 37.03], [-9.95, 5.82, 36.19], [-7.75, 0.3, 35.32], [-8.08, 4.87, 34.46], [-5.9, 6.55, 33.59], [-8.7, 6.79, 32.72], [-9.01, 4.15, 31.84], [-6.85, 5.84, 30.97], [-9.65, 6.09, 30.07], [-7.46, 0.58, 29.21], [-7.78, 5.1, 28.29], [-8.13, 2.48, 27.4], [-8.36, 7.08, 26.72]], "largest_force_eV_per_A": 0.014}, "run_times": ["structure search with the learned potential PET-MAD and D3 (134 atoms): 222 s on 16 vCPUs (AMD EPYC).", "r²SCAN+rVV10 potentials and edges of a bulk crystal in our DFT code (3 atoms): 5 s on 16 vCPUs (AMD EPYC).", "HSE06 band edges of a bulk crystal in our DFT code (3 atoms): 6 s on 16 vCPUs (AMD EPYC).", "r²SCAN+rVV10 relaxation of a slab in our DFT code, 5 runs (54 to 134 atoms): 40 to 251 s each on 16 vCPUs (AMD EPYC, Intel Xeon).", "r²SCAN+rVV10 single point of a slab in our DFT code, 5 runs (54 to 134 atoms): 65 to 652 s each on 16 vCPUs (AMD EPYC, Intel Xeon)."]}